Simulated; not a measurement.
{"material": "Fm-3m ZrB₁₂(110) on Fm-3m HfO₂(110)", "family": "metals on semiconductors and insulators", "design": {"substrate": "HfO2 Fm-3m", "film": "ZrB12", "fit": 1}, "method": "One abrupt interface between two stoichiometric slabs in vacuum, at 0 K, with the film strained to the substrate. Indices are on the axes of each space group's standard setting. Each crystal was relaxed beforehand in r²SCAN+rVV10 in VASP. The learned potential PET-MAD ranked its faces and endings, and with D3 chose the arrangement, and but for magnetic metals and some other magnets set the film's thinning and inner displacements and each slab's far face, which DFT holds as they are. r²SCAN+rVV10 in our DFT code (PAW, 480 eV, dipole correction) relaxed up to 6 Å on each side of the interface, and the same atoms of each slab alone, for up to three pairs of endings. The values are those of the pair with the highest work of separation less the cost of its two cuts, which is the potential's less what the bare slabs gain in DFT. Band edges are those of the unstrained bulk crystals in HSE06, plus any spin–orbit shift from r²SCAN in VASP, lined up by the atoms' potentials in each slab's middle, and followed to the interface along any field there.", "check_against_measurements": {"summary": "The barriers were compared with published measurements on 249 pairs, whatever face was measured and with a pair's two barriers related by its measured gap, and were 0.45 eV off for electrons and 0.53 for holes (root mean square), with the largest misses on wide gaps. Their differences between two substrates under one metal beat predicting none, though for electrons only narrowly without the gaps of over 5 eV, but those between two metals on one substrate didn't: they were 0.44 eV off against 0.38, though 70% of those measured at 0.2 eV or more had the right sign. The works were compared with those of 62 pairs, mostly from liquid drops on ceramics or glass and then raised by 28% (the median by which the solid metals' calculated surface energies exceed their liquids' measured surface tensions), and were 0.76 J/m² too high on average, most of all on nitrides, SiC and diamond, and their differences were worse than predicting none (1.04 against 0.54 J/m²). The dipole is unchecked. Where two metals' barriers were calculated to differ by 0.65 eV or more, the measured difference was typically a third of that, so a ranking of metals is the calculation's, and may not hold in real contacts. The 25 electron barriers that were calculated at 0.6 eV or less, with 1.5 eV or more for holes, were 0.5 eV too low on average. About a fifth of the library was added after this comparison: most of its magnets, ordered alloys and semimetals, every crystal of over 24 atoms, and those with Pr, Nd or a noble gas. Eleven electron barriers with those metals, seven of them Cr's, were then 0.77 eV off, or 0.43 without Cr on BN, which was 2.2 eV too low. Three more were stopped unfinished.", "properties": {"electron barrier": {"bar": "missed, with an error in a change of substrate of 0.63 eV, against a bar of 0.40 and 1.31 for predicting no change", "least_change_taken_as_resolved": "0.65 eV"}, "hole barrier": {"bar": "missed, with an error in a change of substrate of 0.80 eV, against a bar of 0.40 and 1.71 for predicting no change", "least_change_taken_as_resolved": "0.8 eV"}}, "failed": {"a barrier's change between two metals on one substrate": "an error of 0.44 eV, against a bar of 0.40 and 0.38 for predicting no change", "work of separation": "an error in a change of 1.04 J/m², against a bar of 0.45 and 0.54 for predicting no change"}}, "known_limit": "Against measurements of liquid metals on crystals with a gap, this method's works of separation did worse than predicting no change. They are those of ideal, clean faces, and can be many times the measured ones, above all on diamond, SiC and nitrides. Our DFT code often warns that a k-mesh, which is shifted off Γ, lacks the crystal's symmetry. For 107 bulk crystals with that warning, the HSE06 gaps were within 0.1 eV of VASP's. Its effect on the slabs is untested.", "warnings": ["Nothing tests whether the two crystals would react, or whether this interface could be grown. Other faces, endings or oxygen contents can give very different values."], "caution": "Some of these results are doubtful; see the notes after them.", "substrate": {"formula": "HfO2", "space_group": "Fm-3m", "lattice_lengths_A": [5.038, 5.038, 5.038], "face": "(110)", "cells_in_the_ending": 1, "outer_planes_before_relaxing": "HfO₂, HfO₂ at 1.8 Å", "hse06_gap_eV": 5.43, "r2scan_rvv10_gap_without_spin_orbit_coupling_eV": 4.29, "spin_orbit_coupling_included": true, "bare_ionisation_energy_eV": 6.61, "bare_electron_affinity_eV": 1.18}, "film": {"formula": "ZrB12", "space_group": "Fm-3m", "lattice_lengths_A": [7.388, 7.388, 7.388], "face": "(110)", "cells_in_the_ending": 1, "outer_planes_before_relaxing": "B₅, B₅ at 0.9 Å, ZrB₂ at 1.8 Å, B₅ at 2.6 Å", "note": "The lattice lengths are the unstrained crystal's, and the bare levels the strained film's.", "bare_work_function_eV": 5.52}, "fit": "1 cell of ZrB₁₂(110) on 2 of HfO₂(110), with [1-10] along [001], in 35.9 Å² and 118 atoms; the film is strained by −3.6% and −3.6% in the plane and +0.7% along its normal", "values": {"electron_barrier_eV": 1.54, "hole_barrier_eV": 3.89, "work_of_separation_J_per_m2": 2.59, "shortest_distance_across_A": 1.43, "interface_dipole_eV": 2.8}, "standard_errors": {"work_of_separation_J_per_m2": 0.12, "electron_barrier_eV": 0.03, "hole_barrier_eV": 0.03, "interface_dipole_eV": 0.95, "shortest_distance_across_A": 0.02}, "definitions": {"electron_barrier_eV": "The substrate's conduction edge less the Fermi level.", "hole_barrier_eV": "The Fermi level less the substrate's valence edge.", "work_of_separation_J_per_m2": "The energy to part the interface into two relaxed slabs, with the film still strained.", "shortest_distance_across_A": "The shortest distance between an atom of the substrate and one of the film.", "interface_dipole_eV": "How far joining raises the film's levels against the substrate's, from where a common vacuum level puts them.", "standard_errors": "Rough allowances for tied endings, a field in a slab, charge in r²SCAN's bands or a semimetal's gap on the k-mesh. They aren't statistical, and leave out the method's own error."}, "search": ["the learned potential PET-MAD, with D3's dispersion, relaxed 30 placings of 3 pairs of endings, and has a work of separation of 2.90 J/m² for this one", "HfO₂ ends, before relaxing and in one cell of its face, in HfO₂, HfO₂ at 1.8 Å", "ZrB₁₂ ends, before relaxing and in one cell of its face, in B₅, B₅ at 0.9 Å, ZrB₂ at 1.8 Å, B₅ at 2.6 Å"], "other_endings": ["in the same DFT with ZrB₁₂ ending in ZrB₂, B₅ at 0.9 Å, B₅ at 1.7 Å, ZrB₂ at 2.6 Å, which ranks 0.14 J/m² behind: electron barrier 1.61 eV, hole barrier 3.82 eV, dipole +0.89 eV and work of separation 2.84 J/m² (its joined cell's furthest atom, of B, moved 0.47 Å)", "in the same DFT with ZrB₁₂ ending in B₅, ZrB₂ at 0.9 Å, B₅ at 1.8 Å, B₅ at 2.6 Å, which ranks 0.61 J/m² behind: electron barrier 1.35 eV, hole barrier 4.08 eV, dipole +1.86 eV and work of separation 1.76 J/m² (its joined cell's furthest atom, of B, moved 1.35 Å; less sure, for a rearranged joined cell and a rearranged bare slab)", "another pair of endings ties with the first, in this ranking or in the potential's alone, so its values could have come first"], "bonding": "shortest distance across 1.43 Å (B–O, the film's atom first); contacts within 1.17 times their covalent radii and 0.7 Å of both atoms' shortest: B–O 5.6 per nm² at 1.43–1.52 Å, B–Hf 8.4 per nm² at 2.52–2.65 Å", "structure": {"cell_A": [[0.0, 5.038, 0.0], [-7.125, 0.0, 0.0], [0.0, 0.0, 43.2]], "symbols": "Hf O O Hf O O Hf O O Hf O O Hf O O Hf O O Hf O O Hf O O Hf O O Hf O O Hf O O Hf O O Hf O O Hf O O Hf O O Hf O O Hf O O Hf O O Hf O O Hf O O Hf O O Hf O O Zr B B B B B B B B B B B B Zr B B B B B B B B B B B B Zr B B B B B B B B B B B B Zr B B B B B B B B B B B B", "substrate_atoms": 66, "positions_from_the_learned_potential_A": [[-7.12, 5.03, 6.93], [-1.78, 1.21, 6.68], [-1.78, 3.82, 6.67], [-1.78, 2.52, 8.33], [-7.12, 3.76, 8.5], [-3.56, 1.26, 8.5], [-3.56, 0.0, 10.35], [-1.78, 1.26, 10.28], [-1.78, 3.78, 10.28], [-1.78, 2.52, 12.07], [-3.56, 3.78, 12.07], [-0.0, 1.26, 12.07], [-3.56, 0.0, 13.85], [-1.78, 1.26, 13.85], [-1.78, 3.78, 13.85], [-1.78, 2.52, 15.63], [-3.56, 3.78, 15.63], [-3.56, 1.26, 15.63], [-3.56, 0.0, 17.41], [-1.78, 1.26, 17.41], [-1.78, 3.78, 17.41], [-1.78, 2.52, 19.19], [-3.56, 3.78, 19.19], [-3.56, 1.26, 19.19], [-3.53, 5.01, 20.89], [-1.82, 1.08, 20.83], [-1.76, 3.67, 21.19], [-1.61, 2.87, 23.1], [-3.98, 4.22, 22.86], [-3.29, 1.74, 23.06], [-3.71, 0.35, 24.53], [-1.02, 2.11, 25.09], [-1.82, 4.6, 24.11], [-3.56, 5.03, 6.93], [-5.34, 1.21, 6.68], [-5.34, 3.82, 6.67], [-5.34, 2.52, 8.33], [-3.56, 3.76, 8.5], [-7.12, 1.26, 8.5], [-0.0, 0.0, 10.35], [-5.34, 1.26, 10.28], [-5.34, 3.78, 10.28], [-5.34, 2.52, 12.07], [0.0, 3.78, 12.07], [-3.56, 1.26, 12.07], [0.0, 0.0, 13.85], [-5.34, 1.26, 13.85], [-5.34, 3.78, 13.85], [-5.34, 2.52, 15.63], [0.0, 3.78, 15.63], [0.0, 1.26, 15.63], [0.0, 0.0, 17.41], [-5.34, 1.26, 17.41], [-5.34, 3.78, 17.41], [-5.34, 2.52, 19.19], [0.0, 3.78, 19.19], [0.0, 1.26, 19.19], [-0.03, 0.05, 20.96], [-5.25, 1.22, 21.11], [-5.38, 3.74, 20.86], [-5.28, 2.62, 22.66], [-6.82, 4.01, 22.93], [-0.13, 1.49, 22.68], [-7.06, 0.36, 24.52], [-5.37, 1.57, 24.4], [-5.39, 4.3, 25.29], [-5.41, 1.07, 36.01], [-1.85, 2.81, 36.52], [-1.85, 4.37, 36.53], [-5.41, 3.6, 35.52], [-2.89, 0.21, 35.51], [-0.81, 1.93, 35.52], [-0.81, 0.21, 35.51], [-2.89, 1.93, 35.52], [-4.13, 4.45, 34.65], [-6.68, 2.73, 34.66], [-6.69, 4.45, 34.65], [-4.14, 2.73, 34.66], [-1.85, 1.07, 34.43], [-1.85, 3.59, 33.69], [-5.41, 0.24, 33.79], [-5.41, 1.9, 33.78], [-1.85, 1.07, 32.79], [-6.6, 2.73, 32.83], [-4.23, 4.46, 32.83], [-4.22, 2.73, 32.83], [-6.59, 4.46, 32.83], [-0.61, 1.93, 31.94], [-3.09, 0.22, 31.93], [-3.09, 1.93, 31.94], [-0.61, 0.22, 31.93], [-5.41, 3.59, 31.9], [-5.41, 1.03, 31.31], [-1.85, 2.83, 31.1], [-1.85, 4.46, 31.01], [-5.42, 3.41, 30.17], [-3.15, 0.28, 30.2], [-0.66, 2.02, 30.14], [-0.54, 0.29, 30.2], [-3.04, 2.01, 30.14], [-4.35, 4.5, 29.35], [-6.71, 2.82, 29.09], [-6.46, 4.51, 29.36], [-4.13, 2.81, 29.1], [-1.84, 1.07, 29.35], [-1.84, 3.75, 28.66], [-5.41, 0.18, 28.16], [-5.44, 1.81, 28.41], [-1.87, 1.22, 27.68], [-6.42, 2.59, 27.26], [-4.01, 4.26, 27.66], [-4.48, 2.61, 27.27], [-6.81, 4.28, 27.65], [-0.61, 1.77, 26.47], [-2.7, 0.01, 26.82], [-3.33, 1.51, 26.85], [-0.95, 0.08, 26.86], [-5.42, 3.95, 26.67]], "relaxed_positions_A": [[-7.12, 5.03, 6.93], [-1.78, 1.21, 6.68], [-1.78, 3.82, 6.67], [-1.78, 2.52, 8.33], [-7.12, 3.76, 8.5], [-3.56, 1.26, 8.5], [-3.56, 0.0, 10.35], [-1.78, 1.26, 10.28], [-1.78, 3.78, 10.28], [-1.78, 2.52, 12.07], [-3.56, 3.78, 12.07], [0.0, 1.26, 12.07], [-3.56, 0.0, 13.85], [-1.78, 1.26, 13.85], [-1.78, 3.78, 13.85], [-1.78, 2.52, 15.63], [-3.56, 3.78, 15.63], [-3.56, 1.26, 15.63], [-3.56, 0.0, 17.41], [-1.78, 1.26, 17.41], [-1.78, 3.78, 17.41], [-1.78, 2.52, 19.19], [-3.56, 3.78, 19.19], [-3.56, 1.26, 19.19], [-3.52, 5.01, 20.93], [-1.81, 1.04, 20.79], [-1.77, 3.63, 21.17], [-1.63, 2.86, 23.13], [-3.98, 4.17, 22.86], [-3.31, 1.69, 22.97], [-3.73, 0.34, 24.51], [-1.07, 2.12, 25.06], [-1.83, 4.64, 24.04], [-3.56, 5.03, 6.93], [-5.34, 1.21, 6.68], [-5.34, 3.82, 6.67], [-5.34, 2.52, 8.33], [-3.56, 3.76, 8.5], [-7.12, 1.26, 8.5], [-0.0, 0.0, 10.35], [-5.34, 1.26, 10.28], [-5.34, 3.78, 10.28], [-5.34, 2.52, 12.07], [0.0, 3.78, 12.07], [-3.56, 1.26, 12.07], [0.0, 0.0, 13.85], [-5.34, 1.26, 13.85], [-5.34, 3.78, 13.85], [-5.34, 2.52, 15.63], [0.0, 3.78, 15.63], [0.0, 1.26, 15.63], [0.0, 0.0, 17.41], [-5.34, 1.26, 17.41], [-5.34, 3.78, 17.41], [-5.34, 2.52, 19.19], [0.0, 3.78, 19.19], [0.0, 1.26, 19.19], [-0.03, 0.03, 21.0], [-5.26, 1.2, 21.09], [-5.37, 3.72, 20.85], [-5.31, 2.59, 22.65], [-6.82, 4.02, 22.92], [-0.13, 1.5, 22.64], [-7.08, 0.37, 24.52], [-5.38, 1.57, 24.38], [-5.4, 4.3, 25.28], [-5.4, 1.09, 36.03], [-1.84, 2.83, 36.54], [-1.84, 4.39, 36.54], [-5.4, 3.62, 35.53], [-2.88, 0.23, 35.53], [-0.8, 1.95, 35.54], [-0.8, 0.23, 35.53], [-2.88, 1.95, 35.53], [-4.12, 4.47, 34.67], [-6.68, 2.75, 34.67], [-6.68, 4.47, 34.67], [-4.13, 2.75, 34.68], [-1.84, 1.09, 34.45], [-1.84, 3.61, 33.71], [-5.4, 0.26, 33.8], [-5.4, 1.92, 33.8], [-1.84, 1.09, 32.81], [-6.59, 2.74, 32.85], [-4.22, 4.48, 32.85], [-4.21, 2.74, 32.85], [-6.58, 4.48, 32.84], [-0.6, 1.95, 31.95], [-3.08, 0.23, 31.95], [-3.08, 1.95, 31.95], [-0.6, 0.23, 31.95], [-5.4, 3.61, 31.92], [-5.4, 1.05, 31.27], [-1.84, 2.82, 31.09], [-1.84, 4.47, 31.03], [-5.41, 3.49, 30.19], [-3.13, 0.28, 30.2], [-0.61, 2.01, 30.16], [-0.54, 0.29, 30.21], [-3.07, 2.0, 30.16], [-4.33, 4.5, 29.34], [-6.65, 2.8, 29.11], [-6.47, 4.51, 29.36], [-4.19, 2.77, 29.15], [-1.83, 1.1, 29.35], [-1.84, 3.71, 28.65], [-5.41, 0.15, 28.12], [-5.43, 1.78, 28.34], [-1.85, 1.26, 27.67], [-6.43, 2.6, 27.24], [-4.01, 4.3, 27.63], [-4.45, 2.63, 27.27], [-6.81, 4.27, 27.66], [-0.63, 1.79, 26.47], [-2.68, 0.03, 26.79], [-3.29, 1.53, 26.84], [-0.95, 0.09, 26.83], [-5.42, 3.98, 26.68]], "largest_force_eV_per_A": 0.023}, "notes_on_the_results": {"warnings": ["The joined cell has rearranged, moving an atom of O in HfO₂ by 1.2 Å, and another search could end elsewhere."]}, "run_times": ["structure search with the learned potential PET-MAD and D3 (118 atoms): 411 s on 16 vCPUs (AMD EPYC).", "r²SCAN+rVV10 potentials and edges of a bulk crystal in our DFT code (3 atoms): 7 s on 16 vCPUs (Intel Xeon).", "HSE06 band edges of a bulk crystal in our DFT code (3 atoms): 8 s on 16 vCPUs (Intel Xeon).", "r²SCAN+rVV10 relaxation of a slab in our DFT code, 7 runs (52 to 118 atoms): 33 to 574 s each on 16 vCPUs (AMD EPYC, Intel Xeon).", "r²SCAN+rVV10 single point of a slab in our DFT code, 7 runs (52 to 118 atoms): 33 to 313 s each on 16 vCPUs (AMD EPYC, Intel Xeon)."]}